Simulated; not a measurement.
{"material": "Pm-3m CsCl(110) on I4mm BaSrTi₂O₆(100) [perovskite (110)]", "family": "junctions of semiconductors and insulators", "design": {"substrate": "BaSrTi2O6", "film": "CsCl", "fit": 1}, "method": "One abrupt interface between two stoichiometric slabs in vacuum, at 0 K, with the film strained to the substrate. Indices are on the axes of each space group's standard setting. Each crystal was relaxed beforehand in r²SCAN+rVV10 in VASP. The learned potential PET-MAD ranked its faces and endings, and with D3 chose the arrangement, and but for magnetic metals and some other magnets set the film's thinning and inner displacements and each slab's far face, which DFT holds as they are. r²SCAN+rVV10 in our DFT code (PAW, 480 eV, dipole correction) relaxed up to 6 Å on each side of the interface, and the same atoms of each slab alone, for up to three pairs of endings. The values are those of the pair with the highest work of separation less the cost of its two cuts, which is the potential's less what the bare slabs gain in DFT. Band edges are those of the unstrained bulk crystals in HSE06, plus any spin–orbit shift from r²SCAN in VASP, lined up by the atoms' potentials in each slab's middle, and followed to the interface along any field there.", "check_against_measurements": {"summary": "The valence offsets were compared with published measurements on 103 pairs, whatever face was measured, and the conduction offsets on 40, many of them derived from measured gaps. They were 0.91 and 0.93 eV off (root mean square). Half of the valence offsets were within 0.38 eV, but 19 missed by over 1 eV, and the worst by 3.9 eV. Sorted afterwards, those with a face that is said to be made neutral by a partly filled plane, or with a warning of a field, did no better than predicting no change, and those with a gap of over 6 eV were about 1.2 eV off. The work and the dipole are unchecked. About a fifth of the library was added after this comparison: most of its magnets, ordered alloys and semimetals, every crystal of over 24 atoms, and those with Pr, Nd or a noble gas.", "properties": {"valence offset": {"bar": "missed, with a mean error in a change of 0.92 eV, against a bar of 0.35 and 1.76 for predicting no change", "least_change_taken_as_resolved": "0.95 eV"}, "conduction offset": {"bar": "missed, with a mean error in a change of 0.70 eV, against a bar of 0.35 and 1.42 for predicting no change", "least_change_taken_as_resolved": "0.95 eV"}}}, "known_limit": "Our DFT code often warns that a k-mesh, which is shifted off Γ, lacks the crystal's symmetry. For 107 bulk crystals with that warning, the HSE06 gaps were within 0.1 eV of VASP's. Its effect on the slabs is untested.", "warnings": ["BaSrTi₂O₆ is a small ordered cell, which stands for a crystal whose mixed atoms are usually disordered. Its gap and band edges may differ from a random one's by a few tenths of an eV.", "Nothing tests how far the two crystals would react in time, or whether this interface could be grown. Other faces, endings or oxygen contents can give very different values."], "caution": "Some of these results are doubtful; see the notes after them.", "substrate": {"formula": "BaSrTi2O6", "space_group": "I4mm", "lattice_lengths_A": [5.577, 5.577, 7.928], "face": "(100)", "cells_in_the_ending": 1, "outer_planes_before_relaxing": "O₂, BaSrTi₂O₂ at 1.4 Å, O₄ at 2.8 Å (the cut goes through a plane of O₄, and leaves it partly filled, with O₂)", "on_the_relaxed_bare_face": "each element's outermost atom lies at a depth of 0.0 Å for O, 0.9 Å for Ba, 1.1 Å for Sr and 1.2 Å for Ti", "hse06_gap_eV": 3.31, "r2scan_rvv10_gap_without_spin_orbit_coupling_eV": 2.23, "spin_orbit_coupling_included": true, "bare_ionisation_energy_eV": 7.02, "bare_electron_affinity_eV": 3.72}, "film": {"formula": "CsCl", "space_group": "Pm-3m", "lattice_lengths_A": [4.092, 4.092, 4.092], "face": "(110)", "cells_in_the_ending": 1, "outer_planes_before_relaxing": "CsCl, CsCl at 2.9 Å", "on_the_relaxed_bare_face": "each element's outermost atom lies at a depth of 0.0 Å for Cs and 0.0 Å for Cl", "note": "The lattice lengths are the unstrained crystal's, and the bare levels the strained film's.", "hse06_gap_eV": 6.59, "r2scan_rvv10_gap_without_spin_orbit_coupling_eV": 5.82, "spin_orbit_coupling_included": true, "bare_ionisation_energy_eV": 6.43, "bare_electron_affinity_eV": -0.16}, "fit": "2 cells of CsCl(110) on 1 of BaSrTi₂O₆(100), with [1-10] along [010], in 44.2 Å² and 98 atoms; the film is strained by −3.1% and −3.6% in the plane and +2.4% along its normal", "values": {"valence_offset_eV": -0.45, "conduction_offset_eV": 2.83, "work_of_separation_J_per_m2": 0.44, "shortest_distance_across_A": 2.94, "interface_dipole_eV": -1.05, "alignment": "straddling (type I), with the lower conduction edge in BaSrTi₂O₆ and the higher valence edge in BaSrTi₂O₆"}, "standard_errors": {}, "definitions": {"valence_offset_eV": "The film's valence edge less the substrate's.", "conduction_offset_eV": "The film's conduction edge less the substrate's.", "work_of_separation_J_per_m2": "The energy to part the interface into two relaxed slabs, with the film still strained.", "shortest_distance_across_A": "The shortest distance between an atom of the substrate and one of the film.", "interface_dipole_eV": "How far joining raises the film's levels against the substrate's, from where a common vacuum level puts them."}, "search": ["the learned potential PET-MAD, with D3's dispersion, relaxed 32 placings, and has a work of separation of 0.47 J/m² for this one", "BaSrTi₂O₆ ends, before relaxing and in one cell of its face, in O₂, BaSrTi₂O₂ at 1.4 Å, O₄ at 2.8 Å (the cut goes through a plane of O₄, and leaves it partly filled, with O₂)", "CsCl ends, before relaxing and in one cell of its face, in CsCl, CsCl at 2.9 Å", "BaSrTi₂O₆'s indices are on its ordered cell's axes, and its (100) is the (110) face of its parent perovskite"], "other_endings": [], "bonding": "shortest distance across 2.94 Å (Cs–O, the film's atom first); contacts within 1.17 times their covalent radii and 0.7 Å of both atoms' shortest: Cs–O 4.5 per nm² at 2.94 Å, Cl–Ba 2.3 per nm² at 3.28 Å, Cl–Sr 2.3 per nm² at 3.33 Å", "structure": {"cell_A": [[5.577, 0.0, 0.0], [0.0, 7.928, 0.0], [0.0, 0.0, 53.76]], "symbols": "O O Ba Sr Ti Ti O O O O O O Ba Sr Ti Ti O O O O O O Ba Sr Ti Ti O O O O O O Ba Sr Ti Ti O O O O O O Ba Sr Ti Ti O O O O O O Ba Sr Ti Ti O O O O O O Ba Sr Ti Ti O O O O Cs Cl Cs Cl Cs Cl Cs Cl Cs Cl Cs Cl Cs Cl Cs Cl Cs Cl Cs Cl Cs Cl Cs Cl Cs Cl Cs Cl", "substrate_atoms": 70, "positions_from_the_learned_potential_A": [[1.21, 2.05, 7.24], [4.34, 5.78, 7.24], [5.57, 7.88, 8.16], [5.55, 3.92, 8.41], [3.04, 5.9, 8.41], [2.51, 1.96, 8.4], [2.77, 7.87, 8.29], [2.8, 3.89, 8.4], [4.06, 5.95, 9.9], [1.21, 5.86, 9.6], [1.5, 1.87, 9.89], [4.34, 1.91, 9.62], [2.77, 3.93, 11.17], [2.8, 7.92, 11.16], [5.52, 1.98, 11.13], [0.05, 5.98, 11.12], [5.57, 3.87, 11.12], [0.02, 7.84, 11.13], [1.4, 1.91, 12.53], [4.18, 1.91, 12.53], [4.19, 5.87, 12.54], [1.39, 5.87, 12.54], [0.0, 7.89, 13.93], [0.0, 3.95, 13.93], [2.79, 5.95, 13.93], [2.79, 1.98, 13.93], [2.79, 7.84, 13.93], [2.79, 3.88, 13.93], [4.19, 5.87, 15.32], [1.39, 5.87, 15.32], [1.4, 1.91, 15.33], [4.18, 1.91, 15.33], [2.79, 3.93, 16.72], [2.79, 7.92, 16.72], [0.0, 1.98, 16.72], [0.0, 5.95, 16.72], [0.0, 3.88, 16.72], [0.0, 7.84, 16.72], [1.4, 1.91, 18.11], [4.18, 1.91, 18.11], [4.19, 5.87, 18.11], [1.39, 5.87, 18.11], [0.0, 7.89, 19.5], [0.0, 3.95, 19.5], [2.79, 5.95, 19.5], [2.79, 1.98, 19.5], [2.79, 7.84, 19.5], [2.79, 3.88, 19.5], [4.15, 5.9, 20.98], [1.36, 5.86, 20.83], [1.45, 1.88, 20.99], [4.22, 1.93, 20.84], [2.8, 3.93, 22.24], [2.79, 7.9, 22.22], [0.06, 2.0, 22.33], [5.52, 5.99, 22.33], [0.01, 3.86, 22.3], [5.57, 7.84, 22.32], [1.18, 1.93, 23.92], [4.04, 1.85, 23.47], [4.43, 5.84, 23.92], [1.56, 5.96, 23.46], [0.0, 7.88, 25.4], [0.02, 3.91, 25.27], [2.59, 5.9, 24.92], [3.0, 1.95, 24.92], [2.8, 7.86, 25.07], [2.79, 3.9, 25.0], [1.37, 5.8, 26.19], [4.21, 2.01, 26.2], [2.81, 5.86, 46.52], [0.02, 7.84, 46.49], [0.03, 5.86, 43.56], [2.82, 7.84, 43.58], [2.82, 5.85, 40.59], [0.03, 7.84, 40.59], [0.03, 5.85, 37.62], [2.82, 7.84, 37.62], [2.82, 5.85, 34.66], [0.03, 7.84, 34.66], [0.02, 5.86, 31.65], [2.81, 7.84, 31.73], [2.76, 5.86, 28.77], [0.01, 7.86, 28.71], [2.81, 1.89, 46.52], [0.02, 3.87, 46.49], [0.03, 1.9, 43.56], [2.82, 3.87, 43.58], [2.82, 1.89, 40.59], [0.03, 3.87, 40.59], [0.03, 1.89, 37.62], [2.82, 3.87, 37.62], [2.82, 1.89, 34.66], [0.03, 3.87, 34.66], [0.03, 1.9, 31.65], [2.81, 3.88, 31.72], [2.86, 1.92, 28.79], [0.02, 3.89, 28.63]], "relaxed_positions_A": [[1.21, 2.05, 7.24], [4.34, 5.78, 7.24], [5.57, 7.88, 8.16], [5.55, 3.92, 8.41], [3.04, 5.9, 8.41], [2.51, 1.96, 8.4], [2.77, 7.87, 8.29], [2.8, 3.89, 8.4], [4.06, 5.95, 9.9], [1.21, 5.86, 9.6], [1.5, 1.87, 9.89], [4.34, 1.91, 9.62], [2.77, 3.93, 11.17], [2.8, 7.92, 11.16], [5.52, 1.98, 11.13], [0.05, 5.98, 11.12], [5.57, 3.87, 11.12], [0.02, 7.84, 11.13], [1.4, 1.91, 12.53], [4.18, 1.91, 12.53], [4.19, 5.87, 12.54], [1.39, 5.87, 12.54], [0.0, 7.89, 13.93], [0.0, 3.95, 13.93], [2.79, 5.95, 13.93], [2.79, 1.98, 13.93], [2.79, 7.84, 13.93], [2.79, 3.88, 13.93], [4.19, 5.87, 15.32], [1.39, 5.87, 15.32], [1.4, 1.91, 15.33], [4.18, 1.91, 15.33], [2.79, 3.93, 16.72], [2.79, 7.92, 16.72], [0.0, 1.98, 16.72], [0.0, 5.95, 16.72], [0.0, 3.88, 16.72], [0.0, 7.84, 16.72], [1.4, 1.91, 18.11], [4.18, 1.91, 18.11], [4.19, 5.87, 18.11], [1.39, 5.87, 18.11], [0.0, 7.89, 19.5], [0.0, 3.95, 19.5], [2.79, 5.95, 19.5], [2.79, 1.98, 19.5], [2.79, 7.84, 19.5], [2.79, 3.88, 19.5], [4.15, 5.9, 20.97], [1.36, 5.86, 20.83], [1.44, 1.88, 20.98], [4.21, 1.93, 20.83], [2.8, 3.93, 22.24], [2.78, 7.9, 22.22], [0.06, 2.0, 22.32], [5.53, 5.98, 22.33], [0.01, 3.87, 22.29], [5.57, 7.84, 22.31], [1.17, 1.93, 23.89], [4.04, 1.85, 23.47], [4.43, 5.84, 23.9], [1.56, 5.96, 23.47], [0.01, 7.87, 25.38], [0.02, 3.91, 25.24], [2.59, 5.89, 24.93], [3.0, 1.94, 24.93], [2.8, 7.86, 25.07], [2.79, 3.9, 25.0], [1.37, 5.8, 26.18], [4.23, 2.01, 26.18], [2.8, 5.87, 46.47], [0.01, 7.85, 46.44], [0.03, 5.87, 43.51], [2.81, 7.85, 43.53], [2.81, 5.87, 40.53], [0.02, 7.85, 40.53], [0.02, 5.87, 37.57], [2.81, 7.85, 37.57], [2.81, 5.87, 34.61], [0.02, 7.85, 34.61], [0.01, 5.87, 31.63], [2.81, 7.85, 31.68], [2.76, 5.86, 28.77], [0.02, 7.86, 28.66], [2.8, 1.91, 46.47], [0.01, 3.89, 46.44], [0.03, 1.91, 43.51], [2.81, 3.89, 43.53], [2.81, 1.91, 40.53], [0.02, 3.89, 40.53], [0.02, 1.91, 37.57], [2.81, 3.89, 37.57], [2.81, 1.91, 34.61], [0.02, 3.89, 34.61], [0.03, 1.91, 31.64], [2.81, 3.89, 31.68], [2.85, 1.92, 28.78], [0.02, 3.89, 28.57]], "largest_force_eV_per_A": 0.047}, "notes_on_the_results": {"warnings": ["BaSrTi₂O₆'s bare levels, and so the dipole, are those of its partly filled plane, and may be far from a real surface's. So may the line-up, where the crystals hardly bond."]}, "run_times": ["structure search with the learned potential PET-MAD and D3 (98 atoms): 240 s on 16 vCPUs (AMD EPYC).", "r²SCAN+rVV10 potentials and edges of a bulk crystal in our DFT code, 2 runs (2 to 10 atoms): 5 to 10 s each on 16 vCPUs (AMD EPYC).", "HSE06 band edges of a bulk crystal in our DFT code, 2 runs (2 to 10 atoms): 5 to 11 s each on 16 vCPUs (AMD EPYC).", "r²SCAN+rVV10 relaxation of a slab in our DFT code, 3 runs (28 to 98 atoms): 27 to 277 s each on 16 vCPUs (AMD EPYC, Intel Xeon).", "r²SCAN+rVV10 single point of a slab in our DFT code, 3 runs (28 to 98 atoms): 15 to 85 s each on 16 vCPUs (AMD EPYC)."]}